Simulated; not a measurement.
{"material": "amorphous Sb₂₅Ge₂₂Se₃₂.₃Te₂₀.₇", "family": "chalcogenide glasses", "design": {"Ge": 22, "As": 0, "Sb": 25, "Si": 0, "Ga": 0, "chalcogens": {"Se": 61, "Te": 39}}, "nominal_atomic_percent": {"Sb": 25, "Ge": 22, "Se": 32.33, "Te": 20.67}, "method": "One small cell of this glass, which a learned potential quenched from the melt. r²SCAN-D3 in the DFT code relaxed the atoms without spin, in a cell whose volume the potential had set, and HSE06 was run on the result. A gap lies between a cell's highest filled and lowest empty levels at Γ. The gap without tail states leaves about four orbitals per hundred atoms out of each band. The formation energy is from the elements' crystals, with no correction. The quench is many orders of magnitude faster than any real melt's, and the glass has no hydrogen or pores, so a deposited film may be denser or lighter. This composition may crystallise or unmix when it is really melted. In tests r²SCAN-D3 lowered the potential's resting cells by 20 to 75 meV/atom, so the potential's structures are approximate.", "check_against_measurements": "None of these values has been checked against measurements.", "atoms_in_the_cell": {"Ge": 17, "Sb": 20, "Se": 26, "Te": 16}, "shows_crystalline_order": false, "formation_energy_ev_per_atom": -0.067, "r2scan_gap_ev": 0.526, "r2scan_gap_without_tail_states_ev": 1.096, "hse06_gap_ev": 0.748, "hse06_gap_without_tail_states_ev": 1.393, "relaxation": {"converged": true, "steps": 13, "energy_change_ev": -3.37, "largest_force_left_ev_per_angstrom": 0.047}, "structure_from_the_learned_potential": {"cubic_cell_side_angstrom": 13.493, "positions_angstrom": {"Ge": [[8.273, 4.088, 12.412], [11.922, 4.961, 13.275], [3.543, 11.065, 1.363], [8.31, 10.074, 12.061], [2.425, 5.793, 7.03], [10.448, 2.181, 11.178], [5.94, 12.446, 12.341], [0.082, 1.857, 13.284], [3.303, 2.026, 12.062], [4.15, 13.384, 2.079], [8.481, 10.506, 6.065], [7.783, 3.179, 8.823], [0.325, 11.499, 3.218], [12.023, 10.214, 4.398], [11.756, 0.431, 4.539], [3.36, 4.785, 4.969], [4.963, 8.631, 13.092]], "Sb": [[3.555, 9.389, 9.549], [11.725, 12.013, 12.514], [12.52, 4.379, 4.8], [2.876, 2.931, 9.382], [4.87, 1.235, 8.116], [6.347, 8.86, 8.955], [0.784, 8.154, 12.222], [9.989, 5.923, 9.217], [6.391, 5.993, 6.818], [6.394, 3.803, 2.748], [7.471, 11.243, 0.837], [2.18, 1.345, 3.229], [9.66, 3.894, 5.373], [7.782, 11.29, 9.698], [5.383, 12.309, 5.732], [9.589, 2.58, 1.705], [1.303, 12.098, 7.743], [13.176, 8.524, 8.198], [1.573, 7.991, 3.891], [0.419, 0.941, 9.27]], "Se": [[9.526, 1.193, 4.021], [7.503, 5.263, 9.988], [12.692, 3.488, 11.453], [3.958, 10.803, 12.377], [6.557, 3.211, 6.776], [3.682, 2.42, 5.079], [12.535, 13.312, 2.361], [2.12, 12.512, 4.511], [3.811, 11.879, 8.71], [9.858, 5.982, 12.751], [1.227, 10.451, 1.266], [5.457, 5.873, 4.245], [3.87, 5.353, 8.856], [0.368, 10.565, 9.677], [0.07, 6.769, 10.114], [6.147, 13.193, 3.355], [12.071, 3.45, 1.714], [2.092, 3.212, 0.257], [13.146, 1.99, 5.647], [8.835, 4.889, 2.984], [6.995, 8.052, 11.86], [12.585, 7.883, 4.639], [5.129, 0.979, 0.115], [1.83, 5.416, 3.274], [13.399, 6.588, 0.631], [7.817, 12.767, 6.582]], "Te": [[13.434, 5.019, 7.441], [6.069, 5.014, 0.28], [6.764, 1.244, 10.219], [5.139, 9.135, 2.182], [11.774, 11.989, 6.37], [3.304, 6.799, 12.409], [10.4, 3.114, 8.53], [9.281, 6.584, 6.461], [9.523, 10.237, 3.64], [6.07, 9.358, 5.997], [9.323, 13.212, 13.462], [11.152, 13.227, 9.998], [9.709, 9.665, 8.309], [1.583, 13.433, 11.636], [10.807, 9.378, 12.181], [2.399, 8.442, 6.825]]}}, "structure_relaxed_by_dft": {"cubic_cell_side_angstrom": 13.493, "positions_angstrom": {"Ge": [[8.38, 3.835, 12.109], [12.054, 4.945, 13.285], [3.35, 11.041, 1.311], [8.242, 9.993, 12.298], [2.22, 5.923, 6.913], [10.721, 2.184, 11.174], [5.845, 12.194, 12.255], [0.078, 1.856, 13.356], [3.585, 2.292, 12.349], [3.94, 13.302, 2.186], [8.928, 10.593, 6.066], [7.843, 3.1, 8.725], [0.222, 11.421, 3.063], [11.862, 10.232, 4.213], [11.611, 0.493, 4.364], [3.141, 4.963, 4.809], [4.847, 8.484, 13.251]], "Sb": [[3.734, 9.051, 9.527], [11.458, 12.266, 12.664], [12.556, 4.589, 4.564], [3.096, 2.961, 9.326], [4.666, 1.04, 8.164], [6.52, 8.733, 8.923], [1.026, 8.133, 12.186], [9.982, 6.157, 9.25], [6.333, 5.942, 6.906], [6.686, 3.271, 2.571], [7.317, 11.266, 0.929], [1.947, 1.404, 3.107], [9.76, 4.057, 5.282], [8.054, 11.036, 9.789], [5.493, 12.315, 5.934], [9.243, 2.358, 1.579], [1.607, 12.077, 7.872], [13.227, 8.725, 8.309], [1.511, 8.259, 3.881], [0.786, 1.144, 9.073]], "Se": [[9.353, 1.139, 3.896], [7.478, 5.204, 9.969], [13.092, 3.644, 11.523], [3.826, 10.573, 12.39], [6.762, 3.364, 6.611], [3.48, 2.57, 4.873], [12.454, 13.311, 2.253], [2.004, 12.063, 4.429], [3.993, 11.739, 8.934], [9.928, 5.768, 12.575], [1.012, 10.688, 0.938], [5.284, 5.983, 4.531], [3.734, 5.654, 8.721], [0.504, 10.674, 9.8], [0.105, 6.875, 10.11], [5.954, 13.132, 3.428], [12.117, 3.557, 1.686], [2.133, 3.007, 0.828], [12.966, 2.104, 5.441], [8.758, 4.93, 3.015], [6.957, 7.921, 12.271], [12.544, 8.017, 4.817], [5.047, 0.648, 0.132], [1.998, 5.878, 2.94], [13.116, 6.925, 0.53], [7.895, 12.892, 6.536]], "Te": [[13.268, 5.102, 7.41], [6.127, 4.484, 0.136], [6.835, 1.15, 10.018], [4.778, 9.075, 2.345], [11.741, 12.094, 6.194], [3.326, 6.496, 12.569], [10.473, 3.089, 8.59], [9.328, 6.637, 6.459], [9.467, 10.225, 3.338], [6.299, 9.419, 6.097], [8.878, 13.363, 13.33], [11.031, 13.234, 10.011], [10.089, 9.255, 8.967], [1.717, 0.248, 11.591], [10.797, 9.563, 12.791], [2.567, 8.537, 6.788]]}}, "run_times": ["a learned potential's quench at 0.5 K/ps in LAMMPS, 4 melts to a run, 4 runs (399 to 401 atoms): 5,613 to 5,815 s each on 4 vCPUs (AMD EPYC).", "a learned potential's quench of 6 small cells in LAMMPS (81 atoms): 195 s on 4 vCPUs (AMD EPYC).", "r²SCAN-D3 relaxation, 6 runs (79 to 81 atoms): 206 to 499 s each on 16 vCPUs (Intel Xeon).", "r²SCAN-D3 single point, 6 runs (79 to 81 atoms): 14 to 32 s each on 16 vCPUs (Intel Xeon).", "HSE06 single point, 6 runs (79 to 81 atoms): 47 to 72 s each on 16 vCPUs (Intel Xeon)."]}